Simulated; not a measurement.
{"title": "Diffusion of He through θ-TaN, as an interstitial", "series": ["He in conducting nitrides, between the sites", "Light impurities in θ-TaN, between the sites"], "method": "Plane-wave PAW DFT in VASP 6.6.1, in a neutral periodic cell of the ideal crystal, of fixed size, with no spin–orbit coupling. The supercells have no spin, though PBEsol tested the guest's main structures for a moment. The learned potentials PET-MAD-S 1.6 and PET-OMAD-S 1.0 proposed structures and shaped the optimiser's steps, and give none of the values. r²SCAN relaxed them with quicker settings: a coarse 2×2×2 k-mesh, a smearing of 0.2 eV, a cutoff of 400 eV, and softer PAW datasets, some with fewer semicore shells. Those also gave the guest's force constants, by central differences with the host held still. Its final energies are single points at 500 eV, with the recommended or harder datasets, on a 5×5×5 mesh in the coarse mesh's density (Harris's energy), extrapolated from a smearing of 0.1 eV to none. For those each structure was given any symmetry that it had within 0.1 Å, and stretched to those datasets' lattice, which was relaxed at 800 eV. r²SCAN+rVV10, PBEsol and RPBE gave single points at those structures on the coarse mesh, stretched to each one's own lattice (for r²SCAN+rVV10 only to first order, by the pressure), and take r²SCAN's correction for the mesh and its force constants. Each relaxed its own gases and elements.", "search": "Between them the potentials found 9 forms and tried 57 paths. r²SCAN's runs on those that could matter numbered 12 for single points, 1 for relaxations and 12 for searches for saddles. Each new saddle that converged was followed down to its ends. Twenty random cases were searched again, harder and from another seed but with the same potentials. They gave no path that was over 0.02 eV (1%) lower. The guest may push out a host atom that stays near, but the crystal has no other defect. In a real film, grain boundaries are often much faster than the lattice.", "definitions": "A migration barrier is the highest saddle of the lowest path found on which the guest can travel without end in those directions, over its lowest form. Directions are on the conventional cell's three axes. The diffusivity is a lone interstitial's, from harmonic transition-state theory for each hop found, summed over the crystal's network of them. It counts only the guest's own vibrations, and leaves out the host's, tunnelling, recrossing, expansion, melting and changes of phase. The theory fails where a barrier is under a few kT, and an error of 0.1 eV is 0.75 decades at 400 °C. The activation energy and D₀ are those of the tangent to ln D against 1/kT. The permeability is the interstitials' steady flux times a film's thickness, with 1 bar of each named gas on one side and no guest on the other. It assumes a dilute solution, surfaces in equilibrium with the gases, and that no compound of the guest forms, so under a reactive gas it's only a coefficient, to be scaled down to the guest's real activity. A relaxation volume is the defect's swelling of the crystal at a fixed shape: the rise in the cell's pressure times its volume, over the bulk modulus for an even scaling of the perfect crystal. A free crystal's can differ much where the crystal is anisotropic or its atoms shift under pressure, and a small one even in sign. The strain energy is roughly what the even swelling would release, and hasn't been taken off.", "known_errors": "We found no sound measurement for this sort of guest and host, so these values are unchecked. In tests, a still finer mesh moved barriers by up to 0.04 eV (3%) in eight cases, harder datasets at 600 eV by up to 0.01 eV (1%) in six, and a self-consistent density by as much in five. The fine mesh's own correction can be 0.2 eV (about 10%), so the path that the coarse one chose may not be quite the lowest. The cell's size wasn't tested. Relaxation volumes come from the coarse mesh, and were up to 12% off for five interstitials, and probably about 20% for copper's vacancy, though one doubtful test gave 50%. A hop that seemed to lie well under the highest had only one single point, which can miss its top.", "host": {"name": "θ-TaN", "structure": "WC type", "space_group": "P-6m2 (187)", "r²SCAN lattice constants, Å": [2.94, 2.94, 2.888], "r²SCAN bulk modulus, under a uniform stretch with no relaxation, GPa": 361, "supercell": "128 sites, about 12 Å or more from their images", "formation energy, eV per atom": {"r²SCAN": -1.31, "r²SCAN+rVV10": -1.39, "PBEsol": -1.33, "RPBE": -0.95}, "r²SCAN mean Bader charges, e": {"Ta": 1.62, "N": -1.62}}, "traps": "In r²SCAN, the N vacancy binds this guest by 1.52 eV. In r²SCAN, the Ta vacancy binds this guest by 4.08 eV. With vacancies in equilibrium, r²SCAN has at most about 10^-4 of the guests as interstitials at 400 °C. So a measured diffusivity would be that much lower, unless the guest moves faster with vacancies, which wasn't calculated. Such traps lower the effective diffusivity, but not the steady permeation by interstitials.", "values": {"migration barrier along [0 0 1], eV": {"static": {"r²SCAN": 1.07, "r²SCAN+rVV10": 1.08, "PBEsol": 1.02, "RPBE": 1.11}, "with zero-point energies": {"r²SCAN": 1.0, "r²SCAN+rVV10": 1.01, "PBEsol": 0.95, "RPBE": 1.04}}, "migration barrier in all three dimensions, eV": {"static": {"r²SCAN": 2.56, "r²SCAN+rVV10": 2.61, "PBEsol": 2.55, "RPBE": 2.44}, "with zero-point energies": {"r²SCAN": 2.54, "r²SCAN+rVV10": 2.59, "PBEsol": 2.52, "RPBE": 2.41}}, "agreement": "r²SCAN, r²SCAN+rVV10, PBEsol and RPBE put the lowest static barrier from 1.02 to 1.11 eV, a spread of 8% of r²SCAN's value.", "diffusivity in the fastest direction": {"direction, in r²SCAN at 400 °C": "along [0 0 1]", "log₁₀ D, with D in m²/s": {"100 °C": {"r²SCAN": -20.0, "r²SCAN+rVV10": -20.2, "PBEsol": -19.4, "RPBE": -20.5}, "400 °C": {"r²SCAN": -13.8, "r²SCAN+rVV10": -13.9, "PBEsol": -13.4, "RPBE": -14.0}, "800 °C": {"r²SCAN": -10.8, "r²SCAN+rVV10": -10.9, "PBEsol": -10.6, "RPBE": -11.0}}, "activation energy at 400 °C, eV": {"r²SCAN": 1.04, "r²SCAN+rVV10": 1.06, "PBEsol": 1.0, "RPBE": 1.08}, "log₁₀ D₀ at 400 °C, with D₀ in m²/s": {"r²SCAN": -6.0, "r²SCAN+rVV10": -6.0, "PBEsol": -6.0, "RPBE": -6.0}}, "diffusivity in the slowest direction": {"direction, in r²SCAN at 400 °C": "within the (0 0 1) plane", "log₁₀ D, with D in m²/s": {"100 °C": {"r²SCAN": -40.0, "r²SCAN+rVV10": -40.7, "PBEsol": -39.8, "RPBE": -38.3}, "400 °C": {"r²SCAN": -24.6, "r²SCAN+rVV10": -24.9, "PBEsol": -24.5, "RPBE": -23.6}, "800 °C": {"r²SCAN": -17.4, "r²SCAN+rVV10": -17.6, "PBEsol": -17.3, "RPBE": -16.8}}, "activation energy at 400 °C, eV": {"r²SCAN": 2.57, "r²SCAN+rVV10": 2.62, "PBEsol": 2.55, "RPBE": 2.44}, "log₁₀ D₀ at 400 °C, with D₀ in m²/s": {"r²SCAN": -5.3, "r²SCAN+rVV10": -5.3, "PBEsol": -5.3, "RPBE": -5.3}}, "log₁₀ of the permeability in the fastest direction, in atoms m⁻¹ s⁻¹": {"under He": {"100 °C": {"r²SCAN": -68.8, "r²SCAN+rVV10": -68.7, "PBEsol": -65.3, "RPBE": -69.4}, "400 °C": {"r²SCAN": -31.0, "r²SCAN+rVV10": -31.0, "PBEsol": -29.1, "RPBE": -31.4}, "800 °C": {"r²SCAN": -13.5, "r²SCAN+rVV10": -13.5, "PBEsol": -12.3, "RPBE": -13.7}}}}, "the lowest form, in r²SCAN": {"form": "The guest lies 1.7 Å from the nearest site, which is one of N.", "guest's nearest atoms' distances, Å": {"N": [1.83, 1.83, 1.83], "Ta": [2.26, 2.26, 2.26, 2.26, 2.26, 2.26]}, "guest's Bader charge, e": -0.16, "guest's Bader volume, Å³": 3.0, "quanta of the guest's vibrations, meV": [77, 129, 129], "relaxation volume, Å³": 4.5, "strain energy of the fixed cell, eV": 0.02, "atoms around the guest (x y z from it, Å)": "N 1.59 0.92 0.00; N 0.00 -1.83 0.00; N -1.59 0.92 0.00; Ta -1.49 -0.86 -1.45; Ta -1.49 -0.86 1.45; Ta 0.00 1.72 -1.45; Ta 0.00 1.72 1.45; Ta 1.49 -0.86 -1.45; Ta 1.49 -0.86 1.45; N 1.48 0.85 -2.89; N 1.48 0.85 2.89; N 0.00 -1.70 -2.89; N 0.00 -1.70 2.89; N -1.48 0.85 -2.89; N -1.48 0.85 2.89; N -2.94 -1.70 0.00; N 2.94 -1.70 0.00; N 0.00 3.40 0.00"}, "the highest saddle for travel along [0 0 1], in r²SCAN": {"on a hop in which": "the guest moves 1.36 Å", "form": "The guest lies 1.81 Å from the nearest site, which is one of Ta.", "guest's nearest atoms' distances, Å": {"Ta": [1.94, 1.94, 1.94], "N": [1.95, 1.95, 1.95]}, "guest's Bader charge, e": -0.1, "guest's Bader volume, Å³": 3.2, "quanta of the guest's vibrations across the path, meV": [97, 97], "relaxation volume, Å³": 4.5, "strain energy of the fixed cell, eV": 0.02, "atoms around the guest (x y z from it, Å)": "Ta -1.58 -0.91 0.65; Ta 0.00 1.83 0.65; Ta 1.58 -0.91 0.65; N 1.53 0.88 -0.84; N 0.00 -1.76 -0.84; N -1.53 0.88 -0.84; N 1.46 0.84 2.05; N 0.00 -1.69 2.05; N -1.46 0.84 2.05; Ta -1.48 -0.85 -2.26; Ta 0.00 1.70 -2.26; Ta 1.48 -0.85 -2.26; Ta 0.00 -3.41 0.63; Ta -2.95 1.70 0.63; Ta 2.95 1.70 0.63"}, "the highest saddle for travel in all three dimensions, in r²SCAN": {"on a hop in which": "the guest moves 2.94 Å", "form": "The guest lies 1.08 Å from the nearest site, which is one of N.", "guest's nearest atoms' distances, Å": {"Ta": [1.65, 1.86], "N": [1.66, 2.13, 2.13]}, "guest's Bader charge, e": -0.08, "guest's Bader volume, Å³": 3.0, "quanta of the guest's vibrations across the path, meV": [99, 182], "relaxation volume, Å³": 7.9, "strain energy of the fixed cell, eV": 0.05, "atoms around the guest (x y z from it, Å)": "Ta -0.74 0.43 1.42; N 1.42 -0.82 -0.27; Ta -0.61 0.35 -1.72; N -2.07 -0.49 -0.17; N -0.61 2.03 -0.17; Ta 0.95 -2.22 1.25; Ta 2.40 0.29 1.25; N 0.92 -0.53 2.71; Ta 0.97 -2.25 -1.65; Ta 2.44 0.28 -1.65; N -0.53 -3.07 -0.19; N 2.39 1.99 -0.19; Ta -2.02 -2.22 1.26; Ta 0.91 2.85 1.26; N 0.93 -0.54 -3.09; Ta -2.01 -2.22 -1.63; Ta 0.92 2.85 -1.63; N -2.07 -0.53 2.75; N -0.57 2.06 2.75"}, "path": {"about": "These hops can be repeated without end, with any steps between forms that differ by under 0.35 Å, which are taken to have no barrier and aren't listed. Energies here are r²SCAN's with the quicker settings, which can be 0.1 eV or more off, over form A, which is the lowest. A form with no energy wasn't fully relaxed in DFT, and its shape may be a learned potential's.", "forms": {"A": {"energy, eV": 0.0, "form": "The guest lies 1.7 Å from the nearest site, which is one of N.", "guest's nearest atoms' distances, Å": {"N": [1.83, 1.83, 1.83], "Ta": [2.26, 2.26, 2.26, 2.26, 2.26, 2.26]}}, "B": {"energy, eV": null, "form": "The guest lies 1.7 Å from the nearest site, which is one of Ta.", "guest's nearest atoms' distances, Å": {"Ta": [1.86, 1.86, 1.86], "N": [2.19, 2.19, 2.19, 2.28, 2.28, 2.28]}}}, "hops": [{"from": "A", "to": "B", "in which": "the guest moves 1.36 Å", "top, eV": 0.95}, {"from": "B", "to": "A", "in which": "the guest moves 1.36 Å", "top, eV": 0.95}]}, "run_times": ["a perfect crystal, relaxed in r²SCAN in VASP, 3 runs (1 to 2 atoms): 60 to 240 s each on 32 vCPUs (AMD EPYC, Intel Xeon).", "a perfect crystal, relaxed in PBEsol in VASP, 2 runs (1 to 2 atoms): 65 to 66 s each on 32 vCPUs (AMD EPYC, Intel Xeon).", "a perfect crystal, relaxed in RPBE in VASP, 2 runs (1 to 2 atoms): 53 to 106 s each on 32 vCPUs (AMD EPYC).", "a perfect crystal, relaxed in r²SCAN+rVV10 in VASP, 2 runs (1 to 2 atoms): 73 to 127 s each on 32 vCPUs (AMD EPYC).", "a reference gas, relaxed in r²SCAN in VASP, with its vibrations, 2 runs (1 to 2 atoms): 48 to 351 s each on 16 vCPUs (AMD EPYC).", "a reference gas, relaxed in PBEsol in VASP, with its vibrations, 2 runs (1 to 2 atoms): 33 to 131 s each on 16 vCPUs (AMD EPYC).", "a reference gas, relaxed in RPBE in VASP, with its vibrations, 2 runs (1 to 2 atoms): 43 to 185 s each on 16 vCPUs (AMD EPYC).", "a reference gas, relaxed in r²SCAN+rVV10 in VASP, with its vibrations, 2 runs (1 to 2 atoms): 65 to 1,448 s each on 16 vCPUs (AMD EPYC).", "single points in r²SCAN and r²SCAN+rVV10 in VASP, with Bader charges by critic2, and r²SCAN's levels on the fine mesh, 4 runs (128 to 129 atoms): 2,030 to 3,985 s each on 32 vCPUs (AMD EPYC, Intel Xeon).", "a PBEsol single point in VASP, on the coarse mesh, 4 runs (128 to 129 atoms): 775 to 900 s each on 16 vCPUs (AMD EPYC, Intel Xeon).", "a RPBE single point in VASP, on the coarse mesh, 4 runs (128 to 129 atoms): 818 to 1,412 s each on 16 vCPUs (AMD EPYC, Intel Xeon).", "a search for forms and paths with the learned potential PET-MAD-S 1.6, which only proposes structures (129 atoms): 334 s on 8 vCPUs (Intel Xeon).", "a search for forms and paths with the learned potential PET-OMAD-S 1.0, which only proposes structures (129 atoms): 475 s on 8 vCPUs (Intel Xeon).", "the choice of the next runs, with any further paths from the learned potential PET-MAD-S 1.6, 9 runs: 2 to 343 s each on 4 vCPUs (AMD EPYC, Intel Xeon).", "a r²SCAN single point in VASP, to screen a proposed structure, 12 runs (129 atoms): 562 to 1,065 s each on 16 vCPUs (AMD EPYC, Intel Xeon).", "a r²SCAN relaxation in VASP, with the guest's force constants (129 atoms): 2,388 s on 32 vCPUs (AMD EPYC).", "a r²SCAN search for a saddle in VASP, with the guest's force constants and a descent to its ends, 12 runs (129 atoms): 661 to 6,528 s each on 32 vCPUs (AMD EPYC, Intel Xeon).", "PBEsol single points in VASP, with and without spin, 2 runs (129 atoms): 2,041 to 2,781 s each on 16 vCPUs (AMD EPYC)."]}